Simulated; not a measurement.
{"property": "ideal shear strength", "host": "Sb2Te3", "host_structure": "tetradymite", "load": "shear on (0 0 0 1) along [-1 1 0 0]", "series": ["Ideal strengths of tetradymite Sb2Te3", "The ideal strength of tetradymite crystals in shear on (0 0 0 1) along [-1 1 0 0]"], "definition": "The crystal's (0 0 0 1) planes, whose normal is z, are sheared evenly towards [-1 1 0 0], which is x, with its atoms and the other five stresses relaxed. The ideal strength is the first peak of the true stress against the engineering strain, along a path that keeps the cell's periodicity and the symmetry that the load leaves. It is an upper bound for a crystal with no defects, and real ones usually fail far below it.", "method": "r²SCAN+rVV10, rev-vdW-DF2 and optB88-vdW each relaxed the crystal and followed its own path, in VASP 6.6.1 (a patched build), in a cell of 5 atoms with 864 k-points and Gaussian smearing of 0.1 eV. All values are from plane waves to 600 eV and the PAW datasets Sb_d_GW and Te (but Te_sv_GW in rev-vdW-DF2 and Te_sv_GW in optB88-vdW). Stresses were corrected for the basis's Pulay stress. An optimiser of ours relaxed whatever the load's symmetry leaves free, until what was left should change the stress by about 1% or 0.02 GPa, though a point, even the peak, can be some 6% high where the crystal is about to give way. The highest point was then nudged, within that symmetry, and relaxed again more tightly. A fall of under 2% or 0.03 GPa isn't counted as a peak. The peak is the highest calculated point, so its strain can be off by half a step, and its stress can be about 2% low. The runs had no spin, and at the highest stress a start from parallel moments found no lower state. r²SCAN+rVV10's path was tested near its highest stress, and further back if it was unstable there. The test took the phonons by finite displacements (Phonopy), at the 4 wavevectors of a supercell of 20 atoms with 30 k-points, and long waves in every direction from the elastic constants under that stress. It misses instabilities at other wavevectors, and any that has healed by that strain. Wavevectors are in the conventional cell's reciprocal vectors. Gaps are those on the k-mesh. There is no spin–orbit coupling, zero-point motion or temperature.", "known_errors": "On the cases calculated so far, the main method missed its check against published measurements, most of them taken from abstracts or at second hand: a crystal's lowest limit in shear differed from the stress at an indenter's first pop-in by 38% (1.9 GPa) at the median of 22 crystals, and was the higher in 12, and the order was right in 83% of the pairs whose measurements differ by over 30%. In a sample of cases, a finer k-mesh with less smearing moved most peaks by under 1%, but several metals' by up to 7%. Where a curve pauses, the mesh can also decide whether that pause counts as the first peak, and so change the value severalfold. Single points in a second code, our DFT code, on the same structures gave most peak stresses within 2%, and all over 1 GPa within 6%. ", "peak_stress_GPa": {"r2SCAN+rVV10": 1.03, "rev-vdW-DF2": 1.18, "optB88-vdW": 1.06}, "agreement": "The methods span 0.15 GPa, or 14% of their mean size.", "strain_at_the_peak_percent": {"r2SCAN+rVV10": 8.0, "rev-vdW-DF2": 7.4, "optB88-vdW": 7.7}, "how_the_path_ends": {"r2SCAN+rVV10, rev-vdW-DF2 and optB88-vdW": "The stress passes through a smooth peak."}, "earlier_instability": "In r²SCAN+rVV10 no tested phonon or long wave is clearly unstable at a strain of 7.0%, where the stress is 99% of its highest.", "peak_stress_over_modulus_under_this_load_r2SCAN+rVV10": 0.063, "unstrained_crystal": {"space_group": "R-3m (166)", "conventional_cell_to_which_the_indices_refer": {"r2SCAN+rVV10": {"a_ang": 4.292, "c_ang": 31.008, "gamma": 120.0}, "rev-vdW-DF2": {"a_ang": 4.323, "c_ang": 30.561, "gamma": 120.0}, "optB88-vdW": {"a_ang": 4.349, "c_ang": 30.834, "gamma": 120.0}}, "modulus_under_this_load_from_the_elastic_constants_r2SCAN+rVV10_GPa": 16.4, "the_same_from_a_parabola_through_the_path's_first_three_points_r2SCAN+rVV10_GPa": 17.6, "structure_r2SCAN+rVV10": {"cell_ang": [[-1.239, -2.146, 10.336], [2.478, 0.0, 10.336], [-1.239, 2.146, 10.336]], "atoms_ang": ["Sb 0.000 0.000 12.316", "Sb 0.000 0.000 18.692", "Te 0.000 0.000 0.000", "Te 0.000 0.000 6.656", "Te 0.000 0.000 24.352"]}}, "path_r2SCAN+rVV10": {"columns": ["strain_percent", "stress_GPa", "energy_meV_per_atom", "volume_change_percent", "strain_along_z_percent", "the_Sb–Te_bond_that_stretches_most_ang", "space_between_layers_ang", "gap_eV"], "rows": ["0.0 | 0.0 | 0.0 | 0.0 | 0.0 | 3.172 | 2.976 | 0.28", "1.4 | 0.25 | 0.4 | 0.0 | 0.0 | 3.175 | 2.979 | 0.28", "3.5 | 0.65 | 2.3 | 0.4 | 0.5 | 3.177 | 3.027 | 0.3", "5.2 | 0.87 | 5.0 | 1.0 | 1.3 | 3.178 | 3.106 | 0.34", "6.1 | 0.97 | 6.7 | 1.4 | 1.8 | 3.179 | 3.148 | 0.36", "7.0 | 1.02 | 8.5 | 1.9 | 2.4 | 3.179 | 3.211 | 0.39", "8.0 | 1.03 | 10.7 | 2.5 | 3.2 | 3.178 | 3.286 | 0.43", "8.8 | 1.02 | 12.2 | 3.0 | 3.7 | 3.179 | 3.339 | 0.45", "9.2 | 1.01 | 13.1 | 3.2 | 4.0 | 3.18 | 3.368 | 0.47", "9.6 | 0.98 | 14.0 | 3.5 | 4.4 | 3.179 | 3.404 | 0.47", "10.5 | 0.94 | 15.7 | 4.1 | 5.0 | 3.179 | 3.467 | 0.47"]}, "tests_of_stability_r2SCAN+rVV10": {"columns": ["strain_percent", "lowest_phonon", "stiffness_of_the_softest_long_wave_GPa"], "rows": ["7.0 | 0.86 THz at q = (0, 0.5, -0.5) | 0.2"]}, "path_rev-vdW-DF2_strain_percent_and_stress_GPa": "0.0 0.0; 1.4 0.29; 3.5 0.72; 5.2 1.0; 6.1 1.12; 7.0 1.16; 7.4 1.18; 7.8 1.17; 8.8 1.17; 10.5 1.01", "path_optB88-vdW_strain_percent_and_stress_GPa": "0.0 0.0; 1.4 0.26; 3.5 0.66; 5.2 0.91; 6.1 1.0; 7.0 1.06; 7.7 1.06; 8.8 1.05; 10.5 0.96", "at_the_highest_stress_r2SCAN+rVV10": {"space_group": "C2/m (12)", "stresses_xx_yy_zz_yz_xz_xy_GPa_tension_positive": [-0.01, 0.0, 0.0, 0.0, 1.03, 0.0], "bonds_in_the_cell_with_their_lengths_unstrained_and_here_ang": ["4 Sb–Te: 3.17 to 3.18", "6 Sb–Te: 3.00 to 3.00", "2 Sb–Te: 3.17 to 3.15"], "structure": {"cell_ang": [[-0.416, -2.119, 10.666], [3.323, 0.0, 10.666], [-0.416, 2.119, 10.666]], "atoms_ang": ["Sb 0.875 0.000 12.652", "Sb 1.615 0.000 19.345", "Te 0.000 0.000 0.000", "Te 0.759 0.000 6.976", "Te 1.731 0.000 25.021"]}}, "run_times": ["r²SCAN+rVV10 relaxation of the crystal, in VASP (5 atoms): 4,817 s on 16 vCPUs (Intel Xeon).", "r²SCAN+rVV10 relaxations along the path, in VASP, 9 runs (5 atoms): 1,379 to 4,058 s each on 16 vCPUs (AMD EPYC, Intel Xeon).", "r²SCAN+rVV10 single point at the peak, and a trial of moments, in VASP (5 atoms): 4,624 s on 16 vCPUs (AMD EPYC).", "r²SCAN+rVV10 phonons and stiffness of the unstrained crystal, in VASP (20 atoms): 12,957 s on 32 vCPUs (AMD EPYC).", "r²SCAN+rVV10 phonons and stiffness of the strained crystal, in VASP (20 atoms): 8,994 s on 32 vCPUs (AMD EPYC).", "rev-vdW-DF2 relaxation of the crystal, in VASP (5 atoms): 3,486 s on 16 vCPUs (AMD EPYC).", "rev-vdW-DF2 relaxations along the path, in VASP, 13 runs (5 atoms): 1,445 to 7,596 s each on 16 vCPUs (AMD EPYC, Intel Xeon).", "optB88-vdW relaxation of the crystal, in VASP (5 atoms): 3,812 s on 16 vCPUs (AMD EPYC).", "optB88-vdW relaxations along the path, in VASP, 10 runs (5 atoms): 1,343 to 5,458 s each on 16 vCPUs (AMD EPYC)."]}